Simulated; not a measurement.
{"material": "P-4m2 Ga₂AsP(001) [zincblende (100)] on I4₁/a BaWO₄(001)", "family": "junctions of semiconductors and insulators", "design": {"substrate": "BaWO4", "film": "Ga2AsP", "fit": 1}, "method": "One abrupt interface between two stoichiometric slabs in vacuum, at 0 K, with the film strained to the substrate. Indices are on the axes of each space group's standard setting. Each crystal was relaxed beforehand in r²SCAN+rVV10 in VASP. The learned potential PET-MAD ranked its faces and endings, and with D3 chose the arrangement, and but for magnetic metals and some other magnets set the film's thinning and inner displacements and each slab's far face, which DFT holds as they are. r²SCAN+rVV10 in our DFT code (PAW, 480 eV, dipole correction) relaxed up to 6 Å on each side of the interface, and the same atoms of each slab alone, for up to three pairs of endings. The values are those of the pair with the highest work of separation less the cost of its two cuts, which is the potential's less what the bare slabs gain in DFT. Band edges are those of the unstrained bulk crystals in HSE06, plus any spin–orbit shift from r²SCAN in VASP, lined up by the atoms' potentials in each slab's middle, and followed to the interface along any field there.", "check_against_measurements": {"summary": "The valence offsets were compared with published measurements on 103 pairs, whatever face was measured, and the conduction offsets on 40, many of them derived from measured gaps. They were 0.91 and 0.93 eV off (root mean square). Half of the valence offsets were within 0.38 eV, but 19 missed by over 1 eV, and the worst by 3.9 eV. Sorted afterwards, those with a face that is said to be made neutral by a partly filled plane, or with a warning of a field, did no better than predicting no change, and those with a gap of over 6 eV were about 1.2 eV off. The work and the dipole are unchecked. About a fifth of the library was added after this comparison: most of its magnets, ordered alloys and semimetals, every crystal of over 24 atoms, and those with Pr, Nd or a noble gas.", "properties": {"valence offset": {"bar": "missed, with a mean error in a change of 0.92 eV, against a bar of 0.35 and 1.76 for predicting no change", "least_change_taken_as_resolved": "0.95 eV"}, "conduction offset": {"bar": "missed, with a mean error in a change of 0.70 eV, against a bar of 0.35 and 1.42 for predicting no change", "least_change_taken_as_resolved": "0.95 eV"}}}, "warnings": ["Under this face, Ga₂AsP's ordered cell has planes with unlike shares of As and P, where a random alloy's are alike. So its bare levels and the values belong to this ordering and ending, and needn't be the alloy's.", "Ga₂AsP is a small ordered cell, which stands for a crystal whose mixed atoms are usually disordered. Its gap and band edges may differ from a random one's by a few tenths of an eV.", "Nothing tests how far the two crystals would react in time, or whether this interface could be grown. Other faces, endings or oxygen contents can give very different values."], "caution": "Some of these results are doubtful; see the notes after them.", "substrate": {"formula": "BaWO4", "space_group": "I4_1/a", "lattice_lengths_A": [5.609, 5.609, 12.56], "face": "(001)", "cells_in_the_ending": 1, "outer_planes_before_relaxing": "O₂, BaW at 1.0 Å, O₂ at 2.0 Å", "on_the_relaxed_bare_face": "each element's outermost atom lies at a depth of 0.0 Å for O, 0.9 Å for Ba and 1.0 Å for W", "hse06_gap_eV": 6.22, "r2scan_rvv10_gap_without_spin_orbit_coupling_eV": 5.19, "spin_orbit_coupling_included": true, "bare_ionisation_energy_eV": 8.03, "bare_electron_affinity_eV": 1.81}, "film": {"formula": "Ga2AsP", "space_group": "P-4m2", "lattice_lengths_A": [3.912, 3.912, 5.561], "face": "(001)", "cells_in_the_ending": 2, "outer_planes_before_relaxing": "Ga, P₂ at 1.3 Å, Ga₂ at 2.7 Å", "on_the_relaxed_bare_face": "each element's outermost atom lies at a depth of 0.0 Å for Ga, 0.2 Å for P and 3.0 Å for As", "note": "The lattice lengths are the unstrained crystal's, and the bare levels the strained film's.", "hse06_gap_eV": 1.76, "r2scan_rvv10_gap_without_spin_orbit_coupling_eV": 1.45, "spin_orbit_coupling_included": true, "bare_ionisation_energy_eV": 5.15, "bare_electron_affinity_eV": 3.39}, "fit": "2 cells of Ga₂AsP(001) on 1 of BaWO₄(001), with [110] along [100], in 31.5 Å² and 68 atoms; the film is strained by +1.4% and +1.4% in the plane and −1.1% along its normal", "values": {"valence_offset_eV": 4.48, "conduction_offset_eV": 0.03, "work_of_separation_J_per_m2": 0.85, "shortest_distance_across_A": 2.09, "interface_dipole_eV": 1.61, "alignment": "between types I and II, as the two conduction edges are nearly level"}, "standard_errors": {}, "definitions": {"valence_offset_eV": "The film's valence edge less the substrate's.", "conduction_offset_eV": "The film's conduction edge less the substrate's.", "work_of_separation_J_per_m2": "The energy to part the interface into two relaxed slabs, with the film still strained.", "shortest_distance_across_A": "The shortest distance between an atom of the substrate and one of the film.", "interface_dipole_eV": "How far joining raises the film's levels against the substrate's, from where a common vacuum level puts them."}, "search": ["the learned potential PET-MAD, with D3's dispersion, relaxed 32 placings of 2 pairs of endings, and has a work of separation of 0.86 J/m² for this one", "BaWO₄ ends, before relaxing and in one cell of its face, in O₂, BaW at 1.0 Å, O₂ at 2.0 Å", "Ga₂AsP(001) is made neutral by a partly filled outer plane, and ends, before relaxing and in 2 cells of its face, in Ga, P₂ at 1.3 Å, Ga₂ at 2.7 Å", "Ga₂AsP's indices are on its ordered cell's axes, and its (001) is the (100) face of its parent zincblende"], "other_endings": ["in the same DFT with Ga₂AsP ending in Ga, As₂ at 1.4 Å, Ga₂ at 2.9 Å, which ranks 0.07 J/m² behind: valence offset +4.54 eV, conduction offset +0.08 eV, dipole +1.51 eV and work of separation 0.77 J/m², with a bare ionisation energy of 5.00 eV for Ga₂AsP and Ga–O nearest across (its joined cell's furthest atom, of Ga, moved 0.79 Å)"], "bonding": "shortest distance across 2.09 Å (Ga–O, the film's atom first); contacts within 1.17 times their covalent radii and 0.7 Å of both atoms' shortest: Ga–O 6.4 per nm² at 2.09 Å, P–Ba 6.4 per nm² at 3.44 Å", "structure": {"cell_A": [[5.609, 0.0, 0.0], [0.0, 5.609, 0.0], [0.0, 0.0, 53.76]], "symbols": "O O Ba W O O O O Ba W O O O O Ba W O O O O Ba W O O O O Ba W O O O O Ba W O O Ga As As Ga Ga P P Ga Ga As As Ga Ga P P Ga Ga As As Ga Ga P P Ga Ga As As Ga Ga P P Ga", "substrate_atoms": 36, "positions_from_the_learned_potential_A": [[1.21, 3.6, 7.37], [4.38, 2.01, 7.37], [2.81, 5.61, 8.29], [5.61, 2.8, 8.38], [4.8, 4.11, 9.32], [0.81, 1.49, 9.31], [3.53, 1.51, 10.45], [2.08, 4.1, 10.44], [0.0, 0.0, 11.43], [2.81, 2.8, 11.43], [1.51, 2.09, 12.43], [4.1, 3.52, 12.43], [4.1, 0.72, 13.57], [1.51, 4.89, 13.57], [0.0, 2.8, 14.57], [2.8, 0.0, 14.57], [2.09, 1.3, 15.57], [3.52, 4.31, 15.57], [0.72, 4.31, 16.71], [4.89, 1.3, 16.71], [2.8, 2.8, 17.71], [0.0, 0.0, 17.71], [4.31, 4.89, 18.71], [1.3, 0.72, 18.71], [1.3, 3.52, 19.85], [4.31, 2.09, 19.85], [2.81, 0.0, 20.82], [0.0, 2.8, 20.84], [4.92, 4.1, 21.84], [0.69, 1.5, 21.84], [3.43, 1.5, 23.12], [2.18, 4.11, 23.12], [0.0, 5.61, 23.99], [2.81, 2.8, 24.13], [1.33, 2.09, 24.93], [4.29, 3.51, 24.92], [2.81, 5.6, 46.39], [4.42, 3.98, 46.29], [1.19, 1.6, 46.29], [2.8, 2.79, 44.78], [5.61, 5.6, 44.78], [4.2, 1.39, 43.42], [1.41, 4.2, 43.42], [0.0, 2.8, 42.11], [2.81, 5.6, 42.11], [4.21, 4.2, 40.69], [1.4, 1.4, 40.69], [2.81, 2.8, 39.26], [0.0, 5.6, 39.26], [4.21, 1.4, 37.94], [1.4, 4.2, 37.94], [0.0, 2.8, 36.61], [2.81, 5.6, 36.61], [4.21, 4.2, 35.19], [1.4, 1.4, 35.19], [2.81, 2.8, 33.77], [0.0, 5.6, 33.77], [4.21, 1.4, 32.44], [1.4, 4.2, 32.44], [5.61, 2.8, 31.11], [2.8, 5.61, 31.09], [4.2, 4.18, 29.71], [1.41, 1.42, 29.71], [2.81, 2.8, 28.23], [0.0, 5.61, 28.32], [4.12, 1.22, 26.93], [1.5, 4.39, 26.93], [0.0, 2.8, 26.32]], "relaxed_positions_A": [[1.21, 3.6, 7.37], [4.38, 2.01, 7.37], [2.81, 5.61, 8.29], [5.61, 2.8, 8.38], [4.8, 4.11, 9.32], [0.81, 1.49, 9.31], [3.53, 1.51, 10.45], [2.08, 4.1, 10.44], [0.0, 0.0, 11.43], [2.81, 2.8, 11.43], [1.51, 2.09, 12.43], [4.1, 3.52, 12.43], [4.1, 0.72, 13.57], [1.51, 4.89, 13.57], [0.0, 2.8, 14.57], [2.8, 0.0, 14.57], [2.09, 1.3, 15.57], [3.52, 4.31, 15.57], [0.72, 4.31, 16.71], [4.89, 1.3, 16.71], [2.8, 2.8, 17.71], [0.0, 0.0, 17.71], [4.31, 4.89, 18.71], [1.3, 0.72, 18.71], [1.3, 3.52, 19.85], [4.31, 2.09, 19.85], [2.8, -0.0, 20.87], [0.0, 2.8, 20.85], [4.92, 4.11, 21.84], [0.69, 1.5, 21.84], [3.46, 1.52, 23.06], [2.15, 4.09, 23.06], [0.0, 5.61, 24.04], [2.81, 2.8, 24.09], [1.36, 2.08, 24.91], [4.25, 3.53, 24.91], [2.81, 5.6, 46.37], [4.42, 3.99, 46.28], [1.19, 1.61, 46.28], [2.8, 2.8, 44.77], [5.61, 5.6, 44.77], [4.2, 1.4, 43.41], [1.41, 4.21, 43.41], [0.0, 2.8, 42.09], [2.81, 5.61, 42.09], [4.21, 4.21, 40.67], [1.4, 1.4, 40.67], [2.81, 2.8, 39.25], [0.0, 5.61, 39.25], [4.21, 1.4, 37.92], [1.4, 4.21, 37.92], [0.0, 2.8, 36.6], [2.81, 5.61, 36.6], [4.21, 4.21, 35.17], [1.4, 1.4, 35.17], [2.81, 2.8, 33.75], [0.0, 5.61, 33.75], [4.21, 1.4, 32.42], [1.4, 4.21, 32.42], [5.61, 2.8, 31.11], [2.81, 5.61, 31.09], [4.2, 4.18, 29.69], [1.41, 1.43, 29.69], [2.81, 2.8, 28.21], [0.0, 5.61, 28.31], [4.11, 1.21, 26.89], [1.5, 4.39, 26.89], [0.0, 2.8, 26.32]], "largest_force_eV_per_A": 0.049}, "notes_on_the_results": {"known_limit": "Our DFT code often warns that a k-mesh, which is shifted off Γ, lacks the crystal's symmetry. For 107 bulk crystals with that warning, the HSE06 gaps were within 0.1 eV of VASP's. Its effect on the slabs is untested. ", "warnings": ["Ga₂AsP's bare levels, and so the dipole, are those of its partly filled plane, and may be far from a real surface's. So may the line-up, where the crystals hardly bond."]}, "run_times": ["structure search with the learned potential PET-MAD and D3 (68 atoms): 203 s on 16 vCPUs (Intel Xeon).", "r²SCAN+rVV10 potentials and edges of a bulk crystal in our DFT code, 2 runs (4 to 12 atoms): 6 to 7 s each on 16 vCPUs (AMD EPYC, Intel Xeon).", "HSE06 band edges of a bulk crystal in our DFT code, 2 runs (4 to 12 atoms): 6 to 25 s each on 16 vCPUs (AMD EPYC, Intel Xeon).", "r²SCAN+rVV10 relaxation of a slab in our DFT code, 5 runs (32 to 68 atoms): 45 to 423 s each on 16 vCPUs (AMD EPYC, Intel Xeon).", "r²SCAN+rVV10 single point of a slab in our DFT code, 5 runs (32 to 68 atoms): 23 to 189 s each on 16 vCPUs (AMD EPYC, Intel Xeon)."]}